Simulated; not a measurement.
{"title": "Ordered monolayers of R–SO₃H (R = 1H,1H,2H,2H-perfluorodecyl) on bare rutile TiO₂(110)", "method": "Plane-wave PAW DFT in VASP 6.6.1, at 0 K with no vibrations. rev-vdW-DF2 relaxed the structures, and r²SCAN+rVV10, optB88-vdW and BEEF-vdW are single points on those. The three vdW-DFs use VASP's recommended PAW datasets at 500 eV, and r²SCAN+rVV10 harder ones at 600 eV. The single points have real-space projectors, a dipole correction and on a metal a finer mesh of k-points than the relaxations. Smearing is Gaussian, of 0.15 eV on a metal and otherwise 0.03, and energies are extrapolated to none. At each density, rigid molecules with extended chains were packed from random starts, the learned potential PET-MAD-S with D3 relaxed and varied the best of those, and DFT relaxed the lowest few. The free molecule is the lowest of up to four conformers, with its chain extended. A second search on the potential began from the lowest arrangements of the heads and their protons that it had found with ethyl tails.", "known_errors": "This kind of calculation missed our marks against measured monolayers, each of which was compared at its measured density, or else at the one with the lowest energy per molecule. For 33 layers the change of work function was off by 0.5 to 0.6 eV (69 to 87%, by the functional), mostly too negative, which is about as poor as guessing one value. Only 8 of those were measured from a clean face, and there rev-vdW-DF2 was off by 0.4 eV (56%). The tilts of 22 were off by 23° (109%), mostly too large. The thicknesses of 13 were off by 18%, and the densities of 18 by 19%, both mostly too small. The energies are unchecked. A second, harder search of 55 random layers found a packing over 0.1 eV lower for 3 of them, by up to 0.3 eV (16%). It moved their changes of work function, which depend strongly on the packing, by about 0.14 eV (12%) on average, and by up to 1.6 eV. Finer k-points moved 16 layers' energies by at most 0.02 eV (0.3% on average). The layer is a perfect crystal with at most three molecules in its cell, on a flat face. So small a cell can space the heads unevenly, which overstates a layer's crowding. A real layer has disordered chains, domains and pinholes, and may rebuild the face, as thiolates do on Cu, Ag and Au by binding adatoms. The search started from the stated form of the head, with acidic protons free to move, so another form may be lower. No barrier to forming the layer, or to its falling apart, was calculated. The energies leave out the entropy that a gas loses on binding, and any solvent, so they don't by themselves say which density forms. ", "face": {"name": "bare rutile TiO₂(110)", "made": "The slab was cut from the bulk crystal, with 3 trilayers, of which the lowest is held. Its back has split water, which stands in for the crystal below. It keeps the lattice constants of r²SCAN+rVV10, and was relaxed again in each layer's own cell.", "caveat": "Binding on this face swings with the number of layers. On the bare slab, split water is bound about 0.1 eV (8%) more strongly than the mean for six and seven layers, and NH₃ within 2% of it. The slab's highest filled level lies in its lower half, about 0.3 eV inside the upper half's gap."}, "molecule": {"formula": "C₁₀H₅F₁₇O₃S", "smiles": "OS(=O)(=O)CCC(F)(F)C(F)(F)C(F)(F)C(F)(F)C(F)(F)C(F)(F)C(F)(F)C(F)(F)F", "R": "1H,1H,2H,2H-perfluorodecyl"}, "equation": "R–SO₃H → RSO₃* + H*", "notation": "* marks what is on the face, and a negative energy is downhill from the clean face and the gas. The H* is on one of the face's anions. A tilt is from the face's normal, and the thickness runs from the clean face's highest atom to each molecule's highest, both other than H, and is averaged over the cell's molecules. The change of work function is that of the vacuum level over the face, against that under the slab. It leaves out band bending.", "layers": [{"molecules_per_nm²": 3.49, "area_per_molecule_Å²": 28.7, "molecules_in_the_cell": 2, "k_points": "2×3", "energy_of_the_equation_per_molecule_eV": {"rev-vdW-DF2": -2.42, "r²SCAN+rVV10": -2.82, "optB88-vdW": -3.02, "BEEF-vdW": -2.11}, "energy_per_area_in_rev-vdW-DF2_eV_per_nm²": -8.4, "change_of_work_function_eV": {"rev-vdW-DF2": 1.1, "r²SCAN+rVV10": 1.16, "optB88-vdW": 1.12, "BEEF-vdW": 1.24}, "tilt_of_each_tail_degrees": [16, 20], "thickness_Å": 14.9, "gauche_bonds_within_the_cell's_tails": 0, "each_molecule's_bonds_to_the_face_Å": ["O–Ti 1.91", "O–Ti 2.10, O–Ti 2.13"], "packings_relaxed_with_the_potential": 479, "DFT's_other_packings_above_it_eV_per_molecule": [0.02, 0.04]}, {"molecules_per_nm²": 2.61, "area_per_molecule_Å²": 38.3, "molecules_in_the_cell": 1, "k_points": "3×3", "energy_of_the_equation_per_molecule_eV": {"rev-vdW-DF2": -2.83, "r²SCAN+rVV10": -3.27, "optB88-vdW": -3.43, "BEEF-vdW": -2.43}, "energy_per_area_in_rev-vdW-DF2_eV_per_nm²": -7.4, "change_of_work_function_eV": {"rev-vdW-DF2": -0.15, "r²SCAN+rVV10": -0.13, "optB88-vdW": -0.14, "BEEF-vdW": -0.03}, "tilt_of_each_tail_degrees": [47], "thickness_Å": 11.5, "gauche_bonds_within_the_cell's_tails": 0, "each_molecule's_bonds_to_the_face_Å": ["O–Ti 2.10, O–Ti 2.18"], "packings_relaxed_with_the_potential": 237, "DFT's_other_packings_above_it_eV_per_molecule": [0.01, 0.04]}, {"molecules_per_nm²": 2.09, "area_per_molecule_Å²": 47.8, "molecules_in_the_cell": 2, "k_points": "1×3", "energy_of_the_equation_per_molecule_eV": {"rev-vdW-DF2": -2.86, "r²SCAN+rVV10": -3.33, "optB88-vdW": -3.46, "BEEF-vdW": -2.46}, "energy_per_area_in_rev-vdW-DF2_eV_per_nm²": -6.0, "change_of_work_function_eV": {"rev-vdW-DF2": -0.09, "r²SCAN+rVV10": -0.07, "optB88-vdW": -0.08, "BEEF-vdW": 0.0}, "tilt_of_each_tail_degrees": [64, 56], "thickness_Å": 9.2, "gauche_bonds_within_the_cell's_tails": 0, "each_molecule's_bonds_to_the_face_Å": ["O–Ti 2.05, O–Ti 2.07", "O–Ti 2.17, O–Ti 2.18"], "packings_relaxed_with_the_potential": 474, "DFT's_other_packings_above_it_eV_per_molecule": [0.01, 0.01, 0.04]}], "between_the_densities": {"molecules_per_nm²_with_the_lowest_energy_per_molecule": {"rev-vdW-DF2": 2.09, "r²SCAN+rVV10": 2.09, "optB88-vdW": 2.09, "BEEF-vdW": 2.09}, "one_density_is_within_0.05_eV_of_the_lowest_in_every_method": true, "energy_of_each_added_molecule_eV": {"from 2.09 to 2.61 per nm²": {"rev-vdW-DF2": -2.7, "r²SCAN+rVV10": -3.1, "optB88-vdW": -3.3, "BEEF-vdW": -2.3}, "from 2.61 to 3.49 per nm²": {"rev-vdW-DF2": -1.2, "r²SCAN+rVV10": -1.4, "optB88-vdW": -1.8, "BEEF-vdW": -1.1}}, "note": "An added molecule's energy is a small difference between two layers, which magnifies their errors several times."}, "structure_of_one_layer": {"molecules_per_nm²": 3.49, "cell_Å": [[7.142, 5.23, 0.0], [-3.83, 5.23, 0.0], [0.0, 0.0, 42.0]], "atoms_Å": ["O 3.42 10.30 1.39 held", "H -3.14 5.73 1.00 held", "O -1.92 2.62 2.00 held", "H 4.75 8.48 1.43 held", "Ti 0.00 0.00 3.27 held", "Ti -0.72 3.49 3.27 held", "O 0.44 1.90 3.27 held", "O -1.89 5.08 3.27 held", "O -1.92 2.62 4.54 held", "O -3.81 5.21 5.31", "Ti -1.90 2.60 6.58", "Ti -2.61 6.10 6.47", "O -1.46 4.50 6.55", "O 0.04 2.45 6.55", "O -3.81 5.22 7.86", "O -1.92 2.58 8.54", "Ti -3.79 5.22 9.76", "Ti -0.72 3.46 9.69", "O 0.48 1.88 9.82", "O -1.85 5.04 9.73", "O -1.86 2.61 11.13", "O -1.35 6.81 1.39 held", "H -0.76 7.48 1.00 held", "O 0.47 4.36 2.00 held", "H -0.01 5.00 1.43 held", "Ti 2.38 1.74 3.27 held", "Ti 1.66 5.23 3.27 held", "O 2.82 3.64 3.27 held", "O 0.49 6.82 3.27 held", "O 0.47 4.36 4.54 held", "O -1.42 6.97 5.30", "Ti 0.48 4.35 6.57", "Ti -0.20 7.86 6.59", "O 0.92 6.24 6.56", "O 2.42 4.20 6.54", "O -1.42 6.96 7.84", "O 0.49 4.35 8.54", "Ti -1.39 6.94 9.73", "Ti 1.69 5.25 9.93", "O 2.81 3.60 9.85", "O 0.52 6.82 9.89", "O 0.45 4.30 11.13", "O 1.03 8.56 1.39 held", "H 1.62 9.22 1.00 held", "O 2.85 6.10 2.00 held", "H 2.37 6.74 1.43 held", "Ti 4.76 3.49 3.27 held", "Ti 4.04 6.97 3.27 held", "O 5.20 5.38 3.27 held", "O 2.87 8.56 3.27 held", "O 2.85 6.10 4.54 held", "O 0.96 8.71 5.32", "Ti 2.86 6.09 6.61", "Ti 2.13 9.57 6.60", "O 3.30 7.98 6.56", "O 4.80 5.94 6.54", "O 0.94 8.73 7.89", "O 2.87 6.08 8.56", "Ti 0.92 8.77 9.98", "Ti 3.97 6.94 9.95", "O 5.25 5.39 9.89", "O 2.88 8.56 9.93", "O 2.85 6.07 11.09", "O 4.59 3.65 11.89", "S 4.66 4.34 13.26", "O 5.40 3.48 14.16", "O 5.11 5.72 13.13", "C 2.95 4.43 13.77", "C 2.83 5.03 15.19", "C 2.42 3.96 16.18", "F 1.15 3.48 15.86", "F 3.27 2.88 16.11", "C 2.38 4.46 17.65", "F 3.68 4.72 18.04", "F 1.68 5.64 17.68", "C 1.73 3.47 18.67", "F 0.37 3.56 18.53", "F 2.13 2.20 18.38", "C 2.09 3.76 20.17", "F 2.15 5.11 20.37", "F 3.32 3.22 20.42", "C 1.05 3.16 21.18", "F 0.64 1.94 20.72", "F -0.03 4.00 21.23", "C 1.62 2.97 22.63", "F 2.41 1.86 22.64", "F 2.38 4.06 22.95", "C 0.51 2.81 23.72", "F -0.44 1.94 23.27", "F -0.07 4.03 23.94", "C 1.02 2.29 25.10", "F 1.42 1.00 25.01", "F 2.05 3.04 25.54", "F 0.01 2.36 25.99", "H 2.47 5.08 13.03", "H 2.53 3.42 13.70", "H 3.78 5.47 15.53", "H 2.09 5.83 15.21", "O 2.38 1.50 11.82", "S 1.17 1.08 12.60", "O 0.40 2.26 13.01", "O 0.37 0.07 11.86", "C 1.82 0.26 14.04", "C 0.75 0.09 15.11", "C 1.29 -0.69 16.29", "F 1.59 -1.99 15.90", "F 2.46 -0.13 16.76", "C 0.26 -0.76 17.47", "F -0.18 0.52 17.70", "F -0.80 -1.51 17.05", "C 0.79 -1.34 18.82", "F 1.39 -2.55 18.56", "F 1.72 -0.48 19.32", "C -0.32 -1.57 19.91", "F -1.09 -2.63 19.50", "F -1.11 -0.46 19.99", "C 0.24 -1.87 21.34", "F 0.93 -0.78 21.78", "F 1.09 -2.94 21.26", "C -0.86 -2.19 22.43", "F -1.59 -1.05 22.63", "F -1.69 -3.17 21.98", "C -0.28 -2.66 23.80", "F 0.71 -1.81 24.22", "F 0.25 -3.91 23.65", "C -1.33 -2.74 24.96", "F -1.78 -1.51 25.29", "F -2.38 -3.52 24.61", "F -0.73 -3.29 26.04", "H 2.22 -0.70 13.67", "H 2.66 0.89 14.39", "H 0.41 1.08 15.46", "H -0.12 -0.47 14.72", "H 0.60 3.70 11.90", "H -1.59 2.11 11.94"]}, "run_times": ["rev-vdW-DF2 relaxation of a molecule in VASP, with the learned potential PET-MAD-S choosing the steps, 3 runs (36 atoms): 554 to 1,291 s each on 32 vCPUs (AMD EPYC).", "single points of a molecule in VASP, in rev-vdW-DF2, optB88-vdW, BEEF-vdW (36 atoms): 1,272 s on 32 vCPUs (AMD EPYC).", "single points of a molecule in VASP, in r²SCAN+rVV10 (36 atoms): 409 s on 32 vCPUs (Intel Xeon).", "search over packings with the learned potential PET-MAD-S and D3, 12 runs (87 to 177 atoms): 685 to 2,514 s each on 32 vCPUs (AMD EPYC, Intel Xeon).", "rev-vdW-DF2 relaxation in VASP, with the learned potential PET-MAD-S choosing the steps, 16 runs (63 to 177 atoms): 513 to 5,363 s each on 32 vCPUs (AMD EPYC, Intel Xeon).", "single points in VASP, in rev-vdW-DF2, optB88-vdW, BEEF-vdW, 5 runs (63 to 177 atoms): 526 to 3,112 s each on 32 vCPUs (AMD EPYC).", "single points in VASP, in r²SCAN+rVV10, 6 runs (42 to 177 atoms): 819 to 9,326 s each on 32 vCPUs (AMD EPYC, Intel Xeon).", "single points in VASP, in rev-vdW-DF2, with spin, 3 runs (78 to 177 atoms): 632 to 2,419 s each on 32 vCPUs (AMD EPYC).", "search over packings with the learned potential PET-MAD-S and D3, 6 runs (54 to 78 atoms): 268 to 712 s each on 16 vCPUs (AMD EPYC, Intel Xeon).", "rev-vdW-DF2 relaxation in VASP, with the learned potential PET-MAD-S choosing the steps, 3 runs (42 atoms): 548 to 1,121 s each on 16 vCPUs (AMD EPYC).", "single points in VASP, in rev-vdW-DF2, optB88-vdW, BEEF-vdW (42 atoms): 623 s on 16 vCPUs (AMD EPYC)."]}